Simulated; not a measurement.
{"formula": "NaGaP2Se6", "space_group": "P-31c", "property": "orbital make-up of the electronic states", "method": {"name": "r²SCAN+rVV10, with Löwdin's projections of the states", "program": "our DFT code", "known_error": "In our tests on 61 crystals, our DFT code and VASP agreed within 0.05 eV on a centre and 1 point on a share nine times in ten, but another choice of orbitals often changes a share by 10 to 60% of itself, and typically moves a centre by 0.1 eV, or by 0.3 for an early metal's d and 0.7 for a metal's p."}, "notes": ["Our DFT code projects the states on free atoms' orbitals, made orthogonal by Löwdin's method, and our own script averages over energy, so counts and shares are approximate.", "A shell's centre is the mean energy of the middle 80% of its filled states, over all its element's atoms, and its marks are the means around their 10% and 90% points. Its count includes its share of the bonds, so a formally empty shell has one too.", "Energies are from the valence-band top, and states are counted down to −17 eV. A shell may have gaps between its marks, so its centre is a mean and needn't be a level. Weight in a distant band can pull a mark far out, and the centre too.", "The shares of the highest filled and the lowest empty state are means over any states that are degenerate with them. Those within 0.3 eV can differ, since a flatter band nearby can outweigh that state.", "The rest of the states lies in shells that aren't named, such as most elements' outer s, or in no orbital, as between the atoms. Most metals' empty p shells aren't projected on, so their neighbours' counts and shares take in part of that weight.", "These states are calculated without spin–orbit coupling, which would split Se 4p.", "The remaining notes are on the crystal's structure and ground state.", "The gap in r²SCAN+rVV10 is typically 20 to 30% too narrow, by our tests."], "structure": {"cell": {"a": 6.445, "c": 13.538}, "sites": [["Na", "2c", "1/3", "2/3", 0.25], ["Ga", "2a", 0, 0, 0.25], ["P", "4f", "1/3", "2/3", 0.6674], ["Se", "12i", 0.0279, 0.3199, 0.6221]], "relaxed_in": "r²SCAN+rVV10", "starting_structure": "a guess, made by putting other elements into another crystal's structure, and relaxing or resizing it with learned potentials"}, "values": {"filled_shells": {"Ga 4s": {"electrons_per_atom": 1.1, "centre_eV": -6.4, "lower_mark_eV": -12.4, "upper_mark_eV": -3.4}, "Ga 4p": {"electrons_per_atom": 1.8, "centre_eV": null, "lower_mark_eV": null, "upper_mark_eV": -1.5}, "P 3p": {"electrons_per_atom": 3.1, "centre_eV": null, "lower_mark_eV": null, "upper_mark_eV": -2.3}, "Se 4p": {"electrons_per_atom": 4.4, "centre_eV": -2.04, "lower_mark_eV": -5.7, "upper_mark_eV": -0.3}}, "shares_within_0.3_eV_of_the_valence_band_top_percent": {"Se 4p": 95, "P 3p": 1, "the rest": 3}, "shares_within_0.3_eV_of_the_conduction_band_bottom_percent": {"Se 4p": 46, "Ga 4s": 29, "P 3p": 2, "the rest": 21}, "shares_of_the_highest_filled_state_percent": {"Se 4p": 96, "the rest": 3}, "shares_of_the_lowest_empty_state_percent": {"Se 4p": 43, "Ga 4s": 30, "P 3p": 2, "the rest": 25}}, "ground_state": {"method": "r²SCAN+rVV10", "program": "our DFT code", "energy_above_hull_meV_per_atom": 0, "magnetic_order": "none"}, "notes_on_the_results": {"notes": ["Part of Ga 4p lies far down, among the s bands, which pull its lower mark down to −13.5 eV, and can pull its centre too, which comes out at −5.50 eV, so neither is given as a value.", "Part of P 3p lies far down, among the s bands, which pull its lower mark down to −12.8 eV, and can pull its centre too, which comes out at −6.04 eV, so neither is given as a value."]}, "run_times": {"this_property": ["Our DFT code, r²SCAN+rVV10 single point with density of states (20 atoms, 75 k-points, 400-point k-mesh for the density of states): 38 s on 16 vCPUs (Intel Xeon)."]}}